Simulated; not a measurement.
{"property": "nucleation of a metal on a surface: a small cluster, flat against heaped", "metal": "Cu", "atoms": 2, "substrate": "TiN(111), with a full layer of O in the places of the next N", "series": ["Cu clusters on TiN(111), with a full layer of O in the places of the next N, by the number of atoms", "Clusters of 2 atoms on TiN(111), with a full layer of O in the places of the next N, by the metal", "Clusters of 2 Cu atoms, by the substrate"], "slab": "The slab was cut from the bulk crystal, with 7 atomic layers, of which 4 are Ti. The lowest 3 are held at the bulk's places. A held layer of O covers its back. Its cell has 108 atoms. The full, ordered layer is an idealised ending.", "method": "Plane-wave PAW DFT, with a dipole correction, a 3×3 k-mesh and 0.15 eV of Gaussian smearing, from which the energies are extrapolated to none. r²SCAN+rVV10 (cutoff 570 eV) chose the structures. RPBE (510 eV) and PBEsol (510 eV) relaxed those again wherever they give a value, with no wider search. All are on r²SCAN+rVV10's lattice. In the DFT code each final energy had a search for lower electronic states with collinear spins, which doesn't try every magnetic order. There is no spin–orbit, zero-point or thermal term, and no vibrations were calculated. The free atom is in each method's lowest state, which needn't be the real atom's.", "search": "The learned potentials PET-MAD-S v1.6.0 and PET-OMat-S v1.0.0 (with D3) and a third one relaxed 350 random, grown and altered starts, and any that split or came within 4.3 Å of its periodic image was dropped. r²SCAN+rVV10 at 450 eV on a 2×2 k-mesh shifted off Γ began to relax 14 of their low structures, and went on with 8, of which 4 had the full settings. A potential also chose some of the relaxations' steps, but every structure here ends on DFT's own forces (at most 0.06 eV/Å, or 0.08 in the other relaxed methods).", "definitions": "A cluster is heaped if an atom sits on top of others, or stands over 1.2 Å above one and clearly further from the slab, so an upright one counts. Any other is called flat, and can be tilted, puckered or even three-dimensional. Either may be a saddle. One under which a bond of the slab has parted counts apart, as reacted. Reactions, alloying and defects weren't searched for. But for their difference, the energies are of the lower of flat and heaped, and a positive binding is a gain.", "known_errors": "This method missed our own marks against measurements. In r²SCAN+rVV10, dimers' binding on metals had a median error of 47% (0.09 eV; always guessing the measured median gives 34%), too strong in 6 of 14, with the right sign in 10 of 11 changes over 0.1 eV. Lone atoms' binding, nearly all on metals, had a median error of 26% (0.53 eV; always guessing the measured median gives 15%), too strong in 21 of 26, with the right sign in 48 of 62 changes over 0.1 eV. Whether the flat cluster of six is the lower gave the observed wetting in 50 of 59 pairs, and wrongly said 'wets' in 9 and 'does not wet' in 0, while guessing that metals alone are wetted gets 50. No nitride, silica or passivated face was among these. A search of twice the effort from another seed, on 25 random pairs of this sort, ended over 0.1 eV lower for 8 of 129 structures and as much higher for 1 (by at most 1.2 eV, or 11% of that one's binding against free atoms). It found 6 forms that the first hadn't, and missed 3. With a denser mesh (and a metal one layer thicker) or a wider sheet, the binding per atom of 12 clusters of four against free atoms moved by at most 0.09 eV (2%). Heaped less flat moved by at most 0.11 eV (10% of its mean size), but for one case whose new search missed the lowest heap, by 2.0 eV.", "energies_eV": {"heaped less flat, for the whole cluster (positive if flat is lower)": {"r²SCAN+rVV10": 0.38, "RPBE": -0.13, "PBEsol": 0.21}, "binding per atom, against lone adatoms": {"r²SCAN+rVV10": 0.01, "RPBE": 0.28, "PBEsol": -0.1}, "binding of the last atom, against a lone adatom": {"r²SCAN+rVV10": 0.02, "RPBE": 0.55, "PBEsol": -0.19}, "energy per atom over the bulk metal": {"r²SCAN+rVV10": 2.13, "RPBE": 1.68, "PBEsol": 2.16}, "binding per atom, against free atoms": {"r²SCAN+rVV10": 2.01, "RPBE": 1.36, "PBEsol": 1.91}}, "agreement_on_the_sign": {"heaped less flat, for the whole cluster (positive if flat is lower)": "the methods disagree", "binding per atom, against lone adatoms": "the methods disagree"}, "structures_in_r²SCAN+rVV10": {"surface_cell_ang": [[10.35, 0.0], [-5.17, 8.96]], "flat": {"shape": "a line", "raised_atoms": 0, "distances_between_neighbours_ang": [2.29], "each_atom's_nearest_in_the_slab_ang": ["O 1.87", "O 1.87"], "heights_over_the_clean_slab's_highest_atom_but_H_ang": [1.92, 1.92], "largest_move_of_a_slab_atom_but_H_ang": 0.09, "bader_charge_e": 0.78, "atoms'_Hirshfeld_moments_muB": [-0.4, -0.4], "moment_of_the_cell_muB": -0.8, "work_function_eV": 4.77, "binding_within_the_cluster_lifted_off_and_frozen_eV": 2.21, "binding_of_that_frozen_cluster_to_the_slab_eV": 1.81, "distance_to_its_periodic_image_ang": 8.4, "atoms_from_its_middle_ang": ["Cu -0.99 -0.57 0.00", "Cu 0.99 0.57 0.00"], "nearest_slab_atoms_ang": ["O -1.30 -0.80 -1.84", "O 1.34 0.72 -1.84", "Ti -0.42 0.73 -2.92", "O -1.28 2.21 -1.90"]}, "heaped": {"shape": "a line", "raised_atoms": 1, "distances_between_neighbours_ang": [2.19], "each_atom's_nearest_in_the_slab_ang": ["O 4.05", "O 1.86"], "heights_over_the_clean_slab's_highest_atom_but_H_ang": [4.11, 1.92], "largest_move_of_a_slab_atom_but_H_ang": 0.06, "bader_charge_e": 0.34, "atoms'_Hirshfeld_moments_muB": [0.2, 0.1], "moment_of_the_cell_muB": 0.3, "work_function_eV": 5.03, "binding_within_the_cluster_lifted_off_and_frozen_eV": 2.26, "binding_of_that_frozen_cluster_to_the_slab_eV": 1.38, "distance_to_its_periodic_image_ang": 10.3, "atoms_from_its_middle_ang": ["Cu 0.03 0.03 1.09", "Cu -0.03 -0.03 -1.09"], "nearest_slab_atoms_ang": ["O -0.08 -0.08 -2.95", "Ti 0.79 1.43 -3.98", "Ti 0.79 -1.59 -3.98", "Ti -1.82 -0.08 -3.98"]}}, "lone_adatom": {"binding_against_the_free_atom_eV": {"r²SCAN+rVV10": 2.0, "RPBE": 1.08, "PBEsol": 2.01}, "in_r²SCAN+rVV10": {"each_atom's_nearest_in_the_slab_ang": ["O 2.02, O 2.02, O 2.02"], "heights_over_the_clean_slab's_highest_atom_but_H_ang": [1.14], "largest_move_of_a_slab_atom_but_H_ang": 0.09, "bader_charge_e": 0.8, "atoms'_Hirshfeld_moments_muB": [0.0], "moment_of_the_cell_muB": 0.0, "work_function_eV": 4.78}}, "free_atom's_unpaired_electrons": {"r²SCAN+rVV10": 1.0, "RPBE": 1.0, "PBEsol": 1.0}, "bulk_metal_cohesive_energy_eV": {"r²SCAN+rVV10": 4.14, "RPBE": 3.04, "PBEsol": 4.08}, "clean_slab_in_r²SCAN+rVV10": {"work_function_eV": 5.64}, "run_times": ["relaxations with a learned potential, and not DFT, 6 runs (109 to 110 atoms): 1 to 9 s each on one shared H100.", "search for a cluster's structures on the learned potential PET-MAD-S v1.6.0, 2 runs (109 to 110 atoms): 247 to 292 s each on 8 vCPUs (AMD EPYC).", "search for a cluster's structures on the learned potential PET-OMat-S v1.0.0, 2 runs (109 to 110 atoms): 173 to 265 s each on 8 vCPUs (AMD EPYC).", "r²SCAN+rVV10 points of a first look at a cluster, in the DFT code, 11 runs (109 to 110 atoms): 86 to 250 s each on 8 vCPUs (AMD EPYC, Intel Xeon).", "r²SCAN+rVV10 points of a first look at a cluster (first steps chosen on PET-MAD-S v1.6.0, corrected to them), in the DFT code, 5 runs (109 to 110 atoms): 81 to 318 s each on 8 vCPUs (AMD EPYC, Intel Xeon).", "r²SCAN+rVV10 points of a first look at a cluster (first steps chosen on PET-OMat-S v1.0.0, corrected to them), in the DFT code, 5 runs (109 to 110 atoms): 91 to 164 s each on 8 vCPUs (AMD EPYC, Intel Xeon).", "r²SCAN+rVV10 points that relax a cluster, with the search for lower states (first steps chosen on PET-OMat-S v1.0.0, corrected to them), in the DFT code, 3 runs (109 to 110 atoms): 405 to 1,521 s each on 32 vCPUs (AMD EPYC, Intel Xeon).", "r²SCAN+rVV10 points that relax a cluster, with the search for lower states, in the DFT code, 2 runs (110 atoms): 938 to 1,479 s each on 32 vCPUs (AMD EPYC, Intel Xeon).", "RPBE points that relax a cluster, with the search for lower states (first steps chosen on PET-OMat-S v1.0.0, corrected to them), in the DFT code, 2 runs (110 atoms): 349 to 368 s each on 32 vCPUs (AMD EPYC, Intel Xeon).", "PBEsol points that relax a cluster, with the search for lower states (first steps chosen on PET-OMat-S v1.0.0, corrected to them), in the DFT code, 2 runs (110 atoms): 315 to 374 s each on 32 vCPUs (AMD EPYC, Intel Xeon).", "r²SCAN+rVV10 single points of a cluster lifted off its slab, with the search for lower states, in the DFT code, 2 runs (2 atoms): 34 to 41 s each on 8 vCPUs (AMD EPYC).", "r²SCAN+rVV10 relaxation of a clean slab (108 atoms): 559 s on 16 vCPUs (AMD EPYC).", "test of whether clusters break a slab's bonds, on the learned potential PET-MAD-S v1.6.0 (112 atoms): 108 s on 4 vCPUs (Intel Xeon).", "test of whether clusters break a slab's bonds, on the learned potential PET-OMat-S v1.0.0 (112 atoms): 112 s on 4 vCPUs (Intel Xeon).", "drawing of a cluster's random starts, 14 runs (109 to 114 atoms): 2 to 4 s each on 4 vCPUs (AMD EPYC).", "r²SCAN+rVV10 points that relax a cluster, with the search for lower states (first steps chosen on PET-MAD-S v1.6.0, corrected to them), in the DFT code (109 atoms): 608 s on 32 vCPUs (Intel Xeon).", "RPBE relaxation of a clean slab, 2 runs (108 atoms): 32 to 301 s each on 16 vCPUs (AMD EPYC).", "RPBE points that relax a cluster, with the search for lower states (first steps chosen on PET-MAD-S v1.6.0, corrected to them), in the DFT code (109 atoms): 296 s on 32 vCPUs (AMD EPYC).", "PBEsol relaxation of a clean slab, 2 runs (108 atoms): 33 to 298 s each on 16 vCPUs (AMD EPYC).", "PBEsol points that relax a cluster, with the search for lower states (first steps chosen on PET-MAD-S v1.6.0, corrected to them), in the DFT code (109 atoms): 254 s on 32 vCPUs (Intel Xeon).", "r²SCAN+rVV10 single point of a clean slab, with the search for lower states, in the DFT code (108 atoms): 525 s on 16 vCPUs (AMD EPYC).", "r²SCAN+rVV10 states of a free atom in the DFT code (1 atoms): 40 s on 8 vCPUs (AMD EPYC).", "r²SCAN+rVV10 relaxation of a bulk metal in the DFT code (1 atoms): 10 s on 8 vCPUs (AMD EPYC).", "RPBE single point of a clean slab, with the search for lower states, in the DFT code (108 atoms): 273 s on 16 vCPUs (AMD EPYC).", "RPBE states of a free atom in the DFT code (1 atoms): 12 s on 8 vCPUs (AMD EPYC).", "RPBE relaxation of a bulk metal in the DFT code (1 atoms): 8 s on 8 vCPUs (AMD EPYC).", "PBEsol single point of a clean slab, with the search for lower states, in the DFT code (108 atoms): 321 s on 16 vCPUs (AMD EPYC).", "PBEsol states of a free atom in the DFT code (1 atoms): 11 s on 8 vCPUs (AMD EPYC).", "PBEsol relaxation of a bulk metal in the DFT code (1 atoms): 8 s on 8 vCPUs (AMD EPYC)."]}